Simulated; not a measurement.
{"material": "P-4m2 CdZnTe₂(100) [zincblende (110)] on Pnnm In₄Te₃(010)", "family": "junctions of semiconductors and insulators", "design": {"substrate": "In4Te3", "film": "CdZnTe2", "fit": 1}, "method": "One abrupt interface between two stoichiometric slabs in vacuum, at 0 K, with the film strained to the substrate. Indices are on the axes of each space group's standard setting. Each crystal was relaxed beforehand in r²SCAN+rVV10 in VASP. The learned potential PET-MAD ranked its faces and endings, and with D3 chose the arrangement, and but for magnetic metals and some other magnets set the film's thinning and inner displacements and each slab's far face, which DFT holds as they are. r²SCAN+rVV10 in our DFT code (PAW, 480 eV, dipole correction) relaxed up to 6 Å on each side of the interface, and the same atoms of each slab alone, for up to three pairs of endings. The values are those of the pair with the highest work of separation less the cost of its two cuts, which is the potential's less what the bare slabs gain in DFT. Band edges are those of the unstrained bulk crystals in HSE06, plus any spin–orbit shift from r²SCAN in VASP, lined up by the atoms' potentials in each slab's middle, and followed to the interface along any field there.", "check_against_measurements": {"summary": "The valence offsets were compared with published measurements on 103 pairs, whatever face was measured, and the conduction offsets on 40, many of them derived from measured gaps. They were 0.91 and 0.93 eV off (root mean square). Half of the valence offsets were within 0.38 eV, but 19 missed by over 1 eV, and the worst by 3.9 eV. Sorted afterwards, those with a face that is said to be made neutral by a partly filled plane, or with a warning of a field, did no better than predicting no change, and those with a gap of over 6 eV were about 1.2 eV off. The work and the dipole are unchecked. About a fifth of the library was added after this comparison: most of its magnets, ordered alloys and semimetals, every crystal of over 24 atoms, and those with Pr, Nd or a noble gas.", "properties": {"valence offset": {"bar": "missed, with a mean error in a change of 0.92 eV, against a bar of 0.35 and 1.76 for predicting no change", "least_change_taken_as_resolved": "0.95 eV"}, "conduction offset": {"bar": "missed, with a mean error in a change of 0.70 eV, against a bar of 0.35 and 1.42 for predicting no change", "least_change_taken_as_resolved": "0.95 eV"}}}, "warnings": ["Under this face, CdZnTe₂'s ordered cell has planes with unlike shares of Cd and Zn, where a random alloy's are alike. So its bare levels and the values belong to this ordering and ending, and needn't be the alloy's.", "Only those faces of In₄Te₃ that have small cells were tried, so it may have one of lower energy.", "CdZnTe₂ is a small ordered cell, which stands for a crystal whose mixed atoms are usually disordered. Its gap and band edges may differ from a random one's by a few tenths of an eV.", "Nothing tests how far the two crystals would react in time, or whether this interface could be grown. Other faces, endings or oxygen contents can give very different values."], "caution": "Some of these results are doubtful; see the notes after them.", "substrate": {"formula": "In4Te3", "space_group": "Pnnm", "lattice_lengths_A": [12.834, 15.778, 4.45], "face": "(010)", "cells_in_the_ending": 1, "outer_planes_before_relaxing": "InTe, In at 1.8 Å, Te at 2.7 Å", "on_the_relaxed_bare_face": "each element's outermost atom lies at a depth of 0.0 Å for Te and 0.4 Å for In", "hse06_gap_eV": 0.47, "r2scan_rvv10_gap_without_spin_orbit_coupling_eV": 0.36, "spin_orbit_coupling_included": true, "bare_ionisation_energy_eV": 4.57, "bare_electron_affinity_eV": 4.11}, "film": {"formula": "CdZnTe2", "space_group": "P-4m2", "lattice_lengths_A": [4.431, 4.431, 6.381], "face": "(100)", "cells_in_the_ending": 1, "outer_planes_before_relaxing": "ZnTe, CdTe at 2.2 Å", "on_the_relaxed_bare_face": "each element's outermost atom lies at a depth of 0.0 Å for Te, 0.8 Å for Zn and 2.3 Å for Cd", "note": "The lattice lengths are the unstrained crystal's, and the bare levels the strained film's.", "hse06_gap_eV": 1.53, "r2scan_rvv10_gap_without_spin_orbit_coupling_eV": 1.36, "spin_orbit_coupling_included": true, "bare_ionisation_energy_eV": 5.43, "bare_electron_affinity_eV": 3.9}, "fit": "2 cells of CdZnTe₂(100) on 1 of In₄Te₃(010), with [010] along [001], in 57.1 Å² and 82 atoms; the film is strained by +0.6% and +0.4% in the plane and −0.3% along its normal", "values": {"valence_offset_eV": -0.48, "conduction_offset_eV": 0.59, "work_of_separation_J_per_m2": 0.35, "shortest_distance_across_A": 2.63, "interface_dipole_eV": 0.38, "alignment": "straddling (type I), with the lower conduction edge in In₄Te₃ and the higher valence edge in In₄Te₃"}, "standard_errors": {}, "definitions": {"valence_offset_eV": "The film's valence edge less the substrate's.", "conduction_offset_eV": "The film's conduction edge less the substrate's.", "work_of_separation_J_per_m2": "The energy to part the interface into two relaxed slabs, with the film still strained.", "shortest_distance_across_A": "The shortest distance between an atom of the substrate and one of the film.", "interface_dipole_eV": "How far joining raises the film's levels against the substrate's, from where a common vacuum level puts them."}, "search": ["the learned potential PET-MAD, with D3's dispersion, relaxed 32 placings of 2 pairs of endings, and has a work of separation of 0.38 J/m² for this one", "In₄Te₃ ends, before relaxing and in one cell of its face, in InTe, In at 1.8 Å, Te at 2.7 Å", "CdZnTe₂ ends, before relaxing and in one cell of its face, in ZnTe, CdTe at 2.2 Å", "CdZnTe₂'s indices are on its ordered cell's axes, and its (100) is the (110) face of its parent zincblende"], "other_endings": ["in the same DFT with CdZnTe₂ ending in CdTe, ZnTe at 2.2 Å, which ranks 0.04 J/m² behind: valence offset −0.42 eV, conduction offset +0.64 eV, dipole +0.33 eV and work of separation 0.31 J/m², with a bare ionisation energy of 5.32 eV for CdZnTe₂ and Cd–Te nearest across (its joined cell's furthest atom, of Cd, moved 0.74 Å)"], "bonding": "shortest distance across 2.63 Å (Zn–Te, the film's atom first); contacts within 1.17 times their covalent radii and 0.7 Å of both atoms' shortest: Zn–Te 1.8 per nm² at 2.63 Å", "structure": {"cell_A": [[4.45, 0.0, 0.0], [0.0, 12.834, 0.0], [0.0, 0.0, 61.44]], "symbols": "Te In In Te In In Te Te In In Te Te In In In In Te Te In In Te Te In In Te Te In In In In Te Te In In Te Te In In Te In In Te Cd Te Zn Te Cd Te Zn Te Cd Te Zn Te Cd Te Zn Te Cd Te Zn Te Cd Te Zn Te Cd Te Zn Te Cd Te Zn Te Cd Te Zn Te Cd Te Zn Te", "substrate_atoms": 42, "positions_from_the_learned_potential_A": [[4.45, 8.24, 6.94], [4.45, 11.35, 7.36], [2.22, 8.19, 8.7], [2.22, 10.95, 9.72], [2.23, 6.76, 11.09], [4.45, 10.9, 11.69], [2.23, 1.77, 11.49], [0.01, 8.15, 12.46], [2.22, 4.37, 12.61], [0.01, 0.58, 12.96], [0.0, 4.62, 14.49], [2.22, 10.92, 14.8], [2.22, 7.76, 14.87], [0.0, 1.87, 15.42], [0.0, 10.96, 16.59], [2.22, 5.08, 17.14], [2.22, 1.91, 17.21], [0.0, 8.21, 17.52], [0.0, 12.51, 18.9], [2.22, 8.41, 19.39], [0.0, 4.66, 19.56], [2.22, 11.08, 20.34], [0.0, 1.99, 20.51], [2.22, 6.1, 20.99], [2.22, 1.8, 22.38], [0.0, 8.33, 22.69], [0.0, 11.5, 22.76], [2.22, 4.54, 23.31], [2.22, 8.29, 24.48], [0.0, 1.34, 25.03], [0.0, 4.51, 25.1], [2.22, 11.04, 25.41], [2.23, 6.98, 26.94], [4.45, 10.8, 27.28], [2.24, 1.78, 27.41], [0.01, 8.2, 28.42], [2.23, 4.51, 28.28], [0.02, 0.38, 28.76], [0.02, 4.56, 30.23], [0.04, 1.82, 31.12], [2.15, 6.27, 32.2], [2.27, 1.42, 32.79], [0.14, 7.0, 53.78], [2.36, 2.03, 54.5], [2.37, 3.29, 52.21], [0.14, 4.77, 52.15], [0.15, 6.54, 49.95], [2.37, 1.85, 49.95], [2.37, 3.33, 47.75], [0.15, 4.79, 47.74], [0.15, 6.54, 45.54], [2.37, 1.85, 45.54], [2.37, 3.33, 43.33], [0.15, 4.79, 43.33], [0.15, 6.54, 41.12], [2.37, 1.85, 41.12], [2.35, 3.34, 38.95], [0.13, 4.8, 38.91], [0.12, 6.49, 36.67], [2.34, 1.86, 36.77], [2.3, 3.34, 34.58], [0.08, 4.88, 34.35], [0.14, 0.58, 53.78], [2.36, 8.44, 54.5], [2.37, 9.71, 52.21], [0.14, 11.19, 52.15], [0.15, 0.12, 49.95], [2.37, 8.27, 49.95], [2.37, 9.75, 47.75], [0.15, 11.21, 47.74], [0.15, 0.12, 45.54], [2.37, 8.27, 45.54], [2.37, 9.75, 43.33], [0.15, 11.21, 43.33], [0.15, 0.12, 41.12], [2.37, 8.27, 41.12], [2.35, 9.78, 38.96], [0.13, 11.25, 38.86], [0.12, 0.11, 36.56], [2.34, 8.22, 36.78], [2.32, 10.17, 35.06], [0.09, 11.26, 34.27]], "relaxed_positions_A": [[4.45, 8.24, 6.94], [4.45, 11.35, 7.36], [2.22, 8.19, 8.7], [2.22, 10.95, 9.72], [2.23, 6.76, 11.09], [4.45, 10.9, 11.69], [2.23, 1.77, 11.49], [0.01, 8.15, 12.46], [2.22, 4.37, 12.61], [0.01, 0.58, 12.96], [0.0, 4.62, 14.49], [2.22, 10.92, 14.8], [2.22, 7.76, 14.87], [0.0, 1.87, 15.42], [0.0, 10.96, 16.59], [2.22, 5.08, 17.14], [2.22, 1.91, 17.21], [0.0, 8.21, 17.52], [0.0, 12.51, 18.9], [2.22, 8.41, 19.39], [0.0, 4.66, 19.56], [2.22, 11.08, 20.34], [0.0, 1.99, 20.51], [2.22, 6.1, 20.99], [2.22, 1.8, 22.38], [0.0, 8.33, 22.69], [0.0, 11.5, 22.76], [2.22, 4.54, 23.31], [2.22, 8.29, 24.48], [0.0, 1.34, 25.03], [0.0, 4.51, 25.1], [2.22, 11.04, 25.41], [2.23, 7.01, 26.96], [4.45, 10.81, 27.27], [2.24, 1.81, 27.41], [0.01, 8.25, 28.44], [2.23, 4.53, 28.28], [0.02, 0.38, 28.76], [0.02, 4.58, 30.25], [0.05, 1.84, 31.11], [2.14, 6.26, 32.19], [2.27, 1.42, 32.79], [0.11, 6.99, 53.79], [2.34, 2.02, 54.51], [2.35, 3.28, 52.22], [0.12, 4.77, 52.16], [0.12, 6.53, 49.96], [2.35, 1.84, 49.96], [2.35, 3.32, 47.75], [0.12, 4.78, 47.75], [0.12, 6.53, 45.54], [2.35, 1.84, 45.55], [2.35, 3.32, 43.34], [0.12, 4.78, 43.34], [0.12, 6.53, 41.13], [2.35, 1.84, 41.13], [2.34, 3.33, 38.95], [0.12, 4.8, 38.91], [0.11, 6.48, 36.65], [2.33, 1.84, 36.77], [2.29, 3.34, 34.58], [0.07, 4.88, 34.35], [0.11, 0.57, 53.79], [2.34, 8.44, 54.51], [2.35, 9.7, 52.22], [0.12, 11.18, 52.16], [0.12, 0.11, 49.96], [2.35, 8.26, 49.96], [2.35, 9.74, 47.75], [0.12, 11.2, 47.75], [0.12, 0.11, 45.54], [2.35, 8.26, 45.55], [2.35, 9.74, 43.34], [0.12, 11.2, 43.34], [0.12, 0.11, 41.13], [2.35, 8.26, 41.13], [2.34, 9.78, 38.96], [0.12, 11.25, 38.86], [0.11, 0.1, 36.54], [2.33, 8.21, 36.81], [2.32, 10.15, 35.09], [0.09, 11.23, 34.27]], "largest_force_eV_per_A": 0.029}, "notes_on_the_results": {"warnings": ["The joined cell has rearranged, moving an atom of In in In₄Te₃ by 1.4 Å, and another search could end elsewhere."]}, "run_times": ["structure search with the learned potential PET-MAD and D3 (82 atoms): 149 s on 16 vCPUs (AMD EPYC).", "r²SCAN+rVV10 potentials and edges of a bulk crystal in our DFT code, 2 runs (4 to 28 atoms): 5 to 22 s each on 16 vCPUs (AMD EPYC, Intel Xeon).", "HSE06 band edges of a bulk crystal in our DFT code (28 atoms): 15 s on 60 vCPUs (AMD EPYC).", "HSE06 band edges of a bulk crystal in our DFT code (4 atoms): 8 s on 16 vCPUs (AMD EPYC).", "r²SCAN+rVV10 relaxation of a slab in our DFT code, 5 runs (40 to 82 atoms): 34 to 269 s each on 16 vCPUs (Intel Xeon).", "r²SCAN+rVV10 single point of a slab in our DFT code, 5 runs (40 to 82 atoms): 41 to 192 s each on 16 vCPUs (Intel Xeon)."]}